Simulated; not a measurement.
{"series": "Adsorption of compounds of Al on fluorinated MgO(111), with 13.1 bridging F per nm²", "what_changes": "the ligands", "about": "These values are gathered from the members' own records, and the series may have further members that aren't given here. A pair of members is compared in the methods that have both. The methods disagree on it if two put it in opposite orders, each by more than any stated margin, and it's otherwise too close to tell if one is within that margin. Signs are counted likewise. A percentage is null where the mean size is within the margin. Agreement between methods doesn't show that they're right.", "quantities": [{"quantity": "adsorption energy, in eV", "methods_and_checks": ["Plane-wave PAW DFT, with one adsorbate in a periodic slab's cell. A learned potential proposed the poses, r²SCAN+rVV10 relaxed the best, and the other functionals took its lowest structure, which they relaxed again on metals and left as it was elsewhere, so another form may be lower in them. Each value is for the lowest structure found in which the adsorbate stays whole, counted from the clean slab and the free adsorbate, and is negative for binding. A member that reacted in every start, or in effect in its lowest structure, is missing. Reactions weren't searched for and no barrier was calculated, so a member with no remark on a lower product may be only metastable too. Members can also differ in their cell, as each one's coverage shows, and unlike surfaces in their slab's thickness and in how fully they're ended."], "members": [{"member": "AlCl3", "note": "1.1 per nm²; Al bonded to the surface's F at 2.03 Å; counted from the monomer, though its vapour can be largely dimers; its class is unchecked against measurements", "r²SCAN+rVV10": -0.62, "rev-vdW-DF2": -0.42, "RPBE-D3": -0.57, "HSE06-D3": -0.84, "ωB97M-V": -0.62}, {"member": "AlMe2Cl", "note": "1.1 per nm²; Al partly bonded to the surface's F at 2.35 Å; counted from the monomer, though its vapour can be largely dimers; its class is unchecked against measurements", "r²SCAN+rVV10": -0.48, "rev-vdW-DF2": -0.35, "RPBE-D3": -0.51, "HSE06-D3": -0.68, "ωB97M-V": -0.49}, {"member": "AlMe3", "note": "1.1 per nm²; Al partly bonded to the surface's F at 2.47 Å; counted from the monomer, though its vapour can be largely dimers; its class is unchecked against measurements", "r²SCAN+rVV10": -0.46, "rev-vdW-DF2": -0.35, "RPBE-D3": -0.52, "HSE06-D3": -0.64, "ωB97M-V": -0.47}], "agreement": {"margin": 0.05, "all methods": {"on_each_member's_sign": {"agree": 3, "disagree": 0}, "on_each_pair's_order": {"agree": 1, "disagree": 0, "too_close_to_tell": 2}}, "rev-vdW-DF2 against r²SCAN+rVV10": {"on_each_member's_sign": {"agree": 3, "disagree": 0}, "on_each_pair's_order": {"agree": 2, "disagree": 0, "too_close_to_tell": 1}, "mean_difference": 0.147, "mean_absolute_difference_as_percent_of_the_mean_size": 28.2, "mean_absolute_difference_in_changes_between_members_as_percent_of_their_mean_size": 56.2}, "RPBE-D3 against r²SCAN+rVV10": {"on_each_member's_sign": {"agree": 3, "disagree": 0}, "on_each_pair's_order": {"agree": 1, "disagree": 0, "too_close_to_tell": 2}, "mean_difference": -0.0133, "mean_absolute_difference_as_percent_of_the_mean_size": 9.0, "mean_absolute_difference_in_changes_between_members_as_percent_of_their_mean_size": 68.8}, "HSE06-D3 against r²SCAN+rVV10": {"on_each_member's_sign": {"agree": 3, "disagree": 0}, "on_each_pair's_order": {"agree": 2, "disagree": 0, "too_close_to_tell": 1}, "mean_difference": -0.2, "mean_absolute_difference_as_percent_of_the_mean_size": 38.5, "mean_absolute_difference_in_changes_between_members_as_percent_of_their_mean_size": 25.0}, "ωB97M-V against r²SCAN+rVV10": {"on_each_member's_sign": {"agree": 3, "disagree": 0}, "on_each_pair's_order": {"agree": 2, "disagree": 0, "too_close_to_tell": 1}, "mean_difference": -0.00667, "mean_absolute_difference_as_percent_of_the_mean_size": 1.3, "mean_absolute_difference_in_changes_between_members_as_percent_of_their_mean_size": 6.3}}}]}